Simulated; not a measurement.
{"material": "amorphous Sb₂₄Si₁₂S₆₄", "family": "chalcogenide glasses", "design": {"Ge": 0, "As": 0, "Sb": 24, "Si": 12, "Ga": 0, "chalcogens": {"S": 100}}, "nominal_atomic_percent": {"Sb": 24, "Si": 12, "S": 64.0}, "method": "One small cell of this glass. Two learned potentials were used, both NEPs fitted to r²SCAN-D3. The second is the first, fitted further with 1,739 structures of Sb with S, Se or Te. The second quenched this cell from the melt, at the density of its own larger glasses. The first's quench, which is also among the runs, only gave the glass's own record its density. r²SCAN-D3 in the DFT code relaxed the atoms without spin, with the volume held, and HSE06 was run on the result. A gap lies between a cell's highest filled and lowest empty levels at Γ. The gap without tail states leaves about four orbitals per hundred atoms out of each band. The formation energy is from the elements' crystals, with no correction. The quench is many orders of magnitude faster than any real melt's, and the glass has no hydrogen or pores, so a deposited film may be denser or lighter. This composition may crystallise or unmix when it is really melted. The potentials' structures are approximate, which can leave the gaps a little too narrow, and the second's haven't been compared with measurements. No glass with Sb and without Ge was compared with measurements.", "check_against_measurements": "None of these values has been checked against measurements.", "atoms_in_the_cell": {"S": 53, "Sb": 20, "Si": 10}, "shows_crystalline_order": false, "formation_energy_ev_per_atom": -0.38, "r2scan_gap_ev": null, "r2scan_gap_without_tail_states_ev": 2.43, "hse06_gap_ev": null, "hse06_gap_without_tail_states_ev": 2.982, "relaxation": {"converged": true, "largest_force_left_ev_per_angstrom": 0.043}, "structure_from_the_learned_potential": {"cubic_cell_side_angstrom": 13.379, "positions_angstrom": {"S": [[12.193, 2.002, 6.451], [2.969, 4.074, 12.365], [8.997, 7.935, 9.841], [6.09, 7.07, 2.196], [4.452, 6.212, 4.823], [0.264, 1.508, 12.045], [12.153, 10.804, 2.532], [0.241, 5.178, 7.301], [5.3, 12.285, 11.127], [8.837, 1.822, 7.375], [5.756, 9.536, 4.652], [1.7, 11.726, 11.567], [12.968, 5.62, 3.15], [9.092, 11.614, 10.435], [3.299, 0.642, 0.452], [8.065, 2.749, 1.11], [11.284, 7.929, 6.791], [7.278, 0.935, 4.223], [1.995, 9.541, 3.799], [9.828, 6.217, 1.783], [12.077, 6.72, 9.792], [7.784, 10.186, 7.389], [8.18, 9.761, 13.049], [1.671, 3.397, 4.907], [6.061, 6.835, 11.207], [9.366, 4.801, 11.858], [7.828, 7.183, 5.383], [12.458, 6.265, 13.161], [4.003, 5.151, 8.989], [6.254, 3.205, 11.308], [2.579, 7.863, 7.055], [11.216, 11.63, 7.355], [1.75, 9.151, 0.429], [1.823, 0.326, 6.757], [2.149, 8.105, 10.436], [5.431, 0.064, 7.139], [4.642, 10.811, 1.348], [9.235, 10.31, 4.475], [1.061, 10.569, 5.297], [1.497, 2.751, 9.221], [11.696, 4.759, 4.566], [11.651, 10.463, 12.43], [3.903, 0.841, 4.04], [6.618, 13.176, 12.397], [10.054, 4.889, 7.376], [4.847, 3.786, 2.157], [5.806, 3.292, 5.979], [3.409, 10.98, 8.573], [11.702, 3.168, 1.311], [9.733, 12.738, 0.502], [2.612, 6.191, 1.908], [11.244, 2.651, 9.75], [0.644, 0.515, 3.361]], "Sb": [[0.758, 3.844, 11.31], [3.595, 11.995, 6.313], [5.455, 13.131, 1.234], [1.421, 9.527, 8.371], [2.483, 3.781, 1.391], [7.109, 4.605, 13.135], [12.594, 12.205, 4.509], [8.142, 2.987, 5.282], [7.481, 9.729, 10.672], [13.143, 1.06, 9.648], [10.13, 7.003, 12.832], [9.988, 2.459, 13.026], [9.121, 11.98, 6.315], [3.2, 0.313, 11.392], [2.204, 11.092, 1.836], [11.113, 8.91, 9.04], [6.386, 5.014, 9.646], [12.173, 12.309, 0.598], [4.168, 7.585, 8.928], [3.24, 9.839, 12.005]], "Si": [[11.697, 5.278, 1.475], [1.955, 1.257, 4.877], [4.499, 5.788, 2.738], [7.689, 9.298, 5.483], [13.148, 3.768, 5.789], [11.769, 6.106, 7.776], [6.04, 7.47, 4.274], [9.648, 11.167, 12.433], [5.516, 1.268, 5.407], [10.674, 2.862, 7.714]]}}, "structure_relaxed_by_dft": {"cubic_cell_side_angstrom": 13.379, "positions_angstrom": {"S": [[12.035, 2.116, 6.453], [3.053, 3.943, 11.933], [8.945, 8.132, 9.224], [6.338, 6.914, 2.467], [3.965, 6.197, 4.536], [0.163, 1.526, 12.082], [12.147, 10.771, 2.735], [0.354, 5.054, 7.731], [5.289, 12.337, 11.256], [8.774, 1.915, 7.532], [5.365, 9.622, 4.46], [1.765, 11.818, 11.552], [13.269, 5.588, 3.188], [9.055, 11.588, 10.568], [3.36, 0.669, 0.618], [7.895, 2.769, 1.036], [11.773, 7.955, 7.044], [7.087, 0.758, 4.513], [1.755, 9.171, 3.507], [10.135, 6.33, 1.73], [12.169, 6.725, 10.149], [7.111, 10.918, 7.208], [8.356, 9.322, 12.926], [1.729, 3.375, 5.256], [6.243, 6.91, 11.15], [9.443, 4.79, 11.888], [6.991, 7.36, 6.061], [12.858, 5.686, 13.254], [4.241, 5.254, 8.624], [6.405, 3.306, 11.152], [2.646, 7.979, 6.826], [11.001, 11.305, 7.557], [1.463, 9.026, 13.363], [1.635, 13.353, 6.607], [2.189, 8.199, 10.097], [4.988, 0.891, 7.452], [4.409, 10.56, 1.056], [8.951, 9.886, 4.603], [1.642, 10.667, 4.907], [1.544, 2.164, 9.059], [11.978, 5.139, 4.764], [11.701, 10.52, 12.563], [3.86, 1.141, 4.127], [6.565, 13.07, 12.673], [10.202, 4.976, 7.605], [4.826, 3.764, 1.904], [6.069, 3.67, 5.741], [3.598, 11.114, 8.594], [11.471, 3.013, 1.703], [9.517, 12.534, 0.66], [2.926, 6.373, 1.24], [11.242, 2.485, 9.855], [0.582, 0.628, 3.365]], "Sb": [[0.814, 3.673, 10.916], [3.948, 12.238, 6.467], [5.333, 12.851, 1.397], [1.574, 9.672, 8.155], [2.528, 3.934, 0.932], [7.066, 4.715, 13.03], [12.946, 12.104, 4.655], [8.308, 2.774, 5.244], [7.489, 9.541, 10.588], [13.085, 0.75, 9.769], [10.724, 6.835, 12.719], [9.938, 2.578, 13.161], [9.192, 11.85, 6.11], [3.255, 0.429, 11.53], [1.941, 10.751, 1.623], [11.152, 9.201, 9.092], [6.595, 5.161, 9.507], [11.973, 12.308, 0.829], [4.269, 7.662, 8.683], [3.264, 9.876, 11.927]], "Si": [[11.86, 5.102, 1.663], [1.859, 1.271, 4.926], [4.518, 5.796, 2.496], [7.16, 9.482, 5.633], [13.186, 3.882, 6.043], [11.951, 6.157, 8.164], [5.626, 7.498, 4.408], [9.604, 11.01, 12.506], [5.432, 1.655, 5.536], [10.623, 2.901, 7.885]]}}, "notes_on_the_results": {"why_null": "Values of r2scan_gap_ev and hse06_gap_ev that aren't known to be sound are left out."}, "run_times": ["the first learned potential's quench at 0.5 K/ps in LAMMPS, 4 melts to a run, 4 runs (400 atoms): 7,330 to 7,431 s each on 4 vCPUs (AMD EPYC).", "the second learned potential's quench at 0.5 K/ps in LAMMPS, 16 melts to a run: 5,338 s on 16 vCPUs (AMD EPYC).", "the second learned potential's quench of small cells in LAMMPS, 6 cells to a run: 124 s on 8 vCPUs (AMD EPYC).", "r²SCAN-D3 relaxation of the atoms in the DFT code, 6 cells to a run: 427 s on 16 vCPUs (Intel Xeon).", "HSE06 single point, 6 cells to a run: 97 s on 16 vCPUs (AMD EPYC).", "r²SCAN-D3 single point, 6 cells to a run: 47 s on 16 vCPUs (AMD EPYC)."]}